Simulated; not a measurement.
{"material": "Pnma YScO₃(110) on R3m Sb₂TeSe₂(0001)", "family": "junctions of semiconductors and insulators", "design": {"substrate": "Sb2TeSe2", "film": "YScO3", "fit": 1}, "method": "One abrupt interface between two stoichiometric slabs in vacuum, at 0 K, with the film strained to the substrate. Indices are on the axes of each space group's standard setting. Each crystal was relaxed beforehand in r²SCAN+rVV10 in VASP. The learned potential PET-MAD ranked its faces and endings, and with D3 chose the arrangement, and but for magnetic metals and some other magnets set the film's thinning and inner displacements and each slab's far face, which DFT holds as they are. r²SCAN+rVV10 in our DFT code (PAW, 480 eV, dipole correction) relaxed up to 6 Å on each side of the interface, and the same atoms of each slab alone, for up to three pairs of endings. The values are those of the pair with the highest work of separation less the cost of its two cuts, which is the potential's less what the bare slabs gain in DFT. Band edges are those of the unstrained bulk crystals in HSE06, plus any spin–orbit shift, lined up by the atoms' potentials in each slab's middle, and followed to the interface along any field there. The spin–orbit shifts of Sb₂TeSe₂ are HSE06's own, on that build. They're how far the whole zone's edges move, against the mean potential, when the coupling is turned on. The spin–orbit shifts of YScO₃ are from r²SCAN in VASP. A bare slab's levels follow its field only until a band edge reaches the Fermi level, but the dipole follows it all the way, as the joined cell's levels do.", "check_against_measurements": {"summary": "The valence offsets were compared with published measurements on 103 pairs, whatever face was measured, and the conduction offsets on 40, many of them derived from measured gaps. They were 0.91 and 0.93 eV off (root mean square). Half of the valence offsets were within 0.38 eV, but 19 missed by over 1 eV, and the worst by 3.9 eV. Sorted afterwards, those with a face that is said to be made neutral by a partly filled plane, or with a warning of a field, did no better than predicting no change, and those with a gap of over 6 eV were about 1.2 eV off. The work and the dipole are unchecked. About a fifth of the library was added after this comparison: most of its magnets, ordered alloys and semimetals, every crystal of over 24 atoms, and those with Pr, Nd or a noble gas.", "properties": {"valence offset": {"bar": "missed, with a mean error in a change of 0.92 eV, against a bar of 0.35 and 1.76 for predicting no change", "least_change_taken_as_resolved": "0.95 eV"}, "conduction offset": {"bar": "missed, with a mean error in a change of 0.70 eV, against a bar of 0.35 and 1.42 for predicting no change", "least_change_taken_as_resolved": "0.95 eV"}}}, "known_limit": "Our DFT code often warns that a k-mesh, which is shifted off Γ, lacks the crystal's symmetry. For 107 bulk crystals with that warning, the HSE06 gaps were within 0.1 eV of VASP's. Its effect on the slabs is untested.", "warnings": ["Nothing tests how far the two crystals would react in time, or whether this interface could be grown. Other faces, endings or oxygen contents can give very different values."], "caution": "Some of these results are doubtful; see the notes after them.", "substrate": {"formula": "Sb2TeSe2", "space_group": "R3m", "lattice_lengths_A": [4.113, 4.113, 29.757], "face": "(0001)", "cells_in_the_ending": 1, "outer_planes_before_relaxing": "Te, Sb at 1.8 Å", "on_the_relaxed_bare_face": "each element's outermost atom lies at a depth of 0.0 Å for Te, 1.8 Å for Sb and 3.6 Å for Se", "hse06_gap_eV": 0.33, "r2scan_rvv10_gap_without_spin_orbit_coupling_eV": 0.57, "spin_orbit_coupling_included": true, "bare_ionisation_energy_eV": null, "bare_electron_affinity_eV": null}, "film": {"formula": "YScO3", "space_group": "Pnma", "lattice_lengths_A": [5.715, 7.888, 5.417], "face": "(110)", "cells_in_the_ending": 1, "outer_planes_before_relaxing": "Y, O₂ at 0.5 Å, O at 0.9 Å, Sc₂ at 1.5 Å (the cut goes through a plane of YO₃, and leaves it partly filled, with O₂)", "on_the_relaxed_bare_face": "each element's outermost atom lies at a depth of 0.0 Å for Y, 0.1 Å for O and 1.1 Å for Sc", "note": "The lattice lengths are the unstrained crystal's, and the bare levels the strained film's.", "hse06_gap_eV": 6.29, "r2scan_rvv10_gap_without_spin_orbit_coupling_eV": 5.03, "spin_orbit_coupling_included": true, "bare_ionisation_energy_eV": 5.88, "bare_electron_affinity_eV": -0.41}, "fit": "2 cells of YScO₃(110) on 7 of Sb₂TeSe₂(0001), with [1-11] along [41-50], in 102.6 Å² and 265 atoms; the film is strained by +0.5% and −3.2% in the plane and +0.9% along its normal", "values": {"valence_offset_eV": -1.28, "conduction_offset_eV": 4.68, "work_of_separation_J_per_m2": 0.35, "shortest_distance_across_A": 3.11, "interface_dipole_eV": -0.35, "alignment": "straddling (type I), with the lower conduction edge in Sb₂TeSe₂ and the higher valence edge in Sb₂TeSe₂"}, "standard_errors": {"valence_offset_eV": 0.12, "conduction_offset_eV": 0.12, "interface_dipole_eV": 0.12}, "definitions": {"valence_offset_eV": "The film's valence edge less the substrate's.", "conduction_offset_eV": "The film's conduction edge less the substrate's.", "work_of_separation_J_per_m2": "The energy to part the interface into two relaxed slabs, with the film still strained.", "shortest_distance_across_A": "The shortest distance between an atom of the substrate and one of the film.", "interface_dipole_eV": "How far joining raises the film's levels against the substrate's, from where a common vacuum level puts them.", "standard_errors": "Rough allowances for tied endings, a field in a slab, charge in r²SCAN's bands or a semimetal's gap on the k-mesh. They aren't statistical, and leave out the method's own error."}, "search": ["the learned potential PET-MAD, with D3's dispersion, relaxed 64 placings of 2 pairs of endings, and has a work of separation of 0.45 J/m² for this one", "Sb₂TeSe₂ ends, before relaxing and in one cell of its face, in Te, Sb at 1.8 Å", "YScO₃ ends, before relaxing and in one cell of its face, in Y, O₂ at 0.5 Å, O at 0.9 Å, Sc₂ at 1.5 Å (the cut goes through a plane of YO₃, and leaves it partly filled, with O₂)"], "other_endings": ["in the same DFT with YScO₃ ending in O₂, YO at 0.7 Å, Sc₂ at 1.4 Å, YO at 2.1 Å (the cut goes through a plane of YO₃, and leaves it partly filled, with O₂), which ranks 0.11 J/m² behind: valence offset −2.48 eV, conduction offset +3.48 eV, dipole +0.16 eV and work of separation 0.36 J/m², with a bare ionisation energy of 7.59 eV for YScO₃ and O–Te nearest across (its joined cell's furthest atom, of O, moved 0.65 Å; less sure, for a field in a slab)"], "bonding": "shortest distance across 3.11 Å (Y–Te, the film's atom first); contacts within 1.17 times their covalent radii and 0.7 Å of both atoms' shortest: Y–Te 2.9 per nm² at 3.11–3.44 Å", "structure": {"cell_A": [[-2.057, 10.687, 0.0], [-8.227, -7.125, 0.0], [0.0, 0.0, 61.44]], "symbols": "Se Sb Se Sb Te Se Sb Se Sb Te Se Sb Se Sb Te Se Sb Se Sb Te Se Sb Se Sb Te Se Sb Se Sb Te Se Sb Se Sb Te Se Sb Se Sb Te Se Sb Se Sb Te Se Sb Se Sb Te Se Sb Se Sb Te Se Sb Se Sb Te Se Sb Se Sb Te Se Sb Se Sb Te Se Sb Se Sb Te Se Sb Se Sb Te Se Sb Se Sb Te Se Sb Se Sb Te Se Sb Se Sb Te Se Sb Se Sb Te Se Sb Se Sb Te Y O O O Sc Sc O Y O O O O Y O Sc Sc O Y O O O O Y O Sc Sc O Y O O O O Y O Sc Sc O Y O O O O Y O Sc Sc O Y O O O O Y O Sc Sc O Y O O O O Y O Sc Sc O Y O O O O Y O Sc Sc O O O Y Y O O O Sc Sc O Y O O O O Y O Sc Sc O Y O O O O Y O Sc Sc O Y O O O O Y O Sc Sc O Y O O O O Y O Sc Sc O Y O O O O Y O Sc Sc O Y O O O O Y O Sc Sc O Y O O O O Y O Sc Sc O O O Y", "substrate_atoms": 105, "positions_from_the_learned_potential_A": [[-6.17, -1.19, 6.8], [-4.11, -0.0, 8.29], [-4.11, -2.37, 10.12], [-6.17, -1.19, 11.97], [-6.17, -3.56, 13.74], [-4.11, -2.37, 16.73], [-6.17, -1.19, 18.24], [-6.17, -3.56, 20.04], [-4.11, -2.37, 21.89], [-6.17, -1.19, 23.66], [-6.17, -3.56, 26.65], [-4.11, -2.37, 28.16], [-6.15, -1.16, 29.97], [-4.12, 7.07, 31.88], [-4.12, -2.35, 33.72], [-8.22, 2.37, 6.8], [-6.17, 3.56, 8.29], [-6.16, 1.19, 10.12], [-8.23, 2.37, 11.97], [-8.23, 0.0, 13.74], [-6.17, 1.19, 16.73], [-8.23, 2.37, 18.24], [-8.23, 0.0, 20.04], [-6.17, 1.19, 21.89], [-8.23, 2.37, 23.66], [-8.23, 0.0, 26.65], [-6.17, 1.19, 28.16], [-8.24, 2.36, 29.95], [-4.12, 0.0, 32.0], [-6.16, 1.2, 33.66], [-4.11, 2.37, 6.8], [-2.05, 3.56, 8.29], [-2.05, 1.19, 10.12], [-4.11, 2.37, 11.97], [-4.11, 0.0, 13.74], [-2.06, 1.19, 16.73], [-4.11, 2.37, 18.24], [-4.11, 0.0, 20.04], [-2.06, 1.19, 21.89], [-4.11, 2.37, 23.66], [-4.11, 0.0, 26.65], [-2.06, 1.19, 28.16], [-4.08, 2.36, 29.97], [-0.14, -0.05, 31.66], [-2.0, 1.18, 33.65], [-6.17, 5.94, 6.8], [-4.11, 7.12, 8.29], [-4.11, 4.75, 10.12], [-6.17, 5.94, 11.97], [-6.17, 3.56, 13.74], [-4.11, 4.75, 16.73], [-6.17, 5.94, 18.24], [-6.17, 3.56, 20.04], [-4.11, 4.75, 21.89], [-6.17, 5.94, 23.66], [-6.17, 3.56, 26.65], [-4.11, 4.75, 28.16], [-6.21, 5.92, 29.97], [-2.09, 3.58, 31.95], [-4.16, 4.74, 33.69], [-8.22, -4.75, 6.8], [-6.17, -3.56, 8.29], [-8.22, 4.75, 10.12], [-8.23, -4.75, 11.97], [-10.28, 3.56, 13.74], [-8.23, 4.75, 16.73], [-8.23, -4.75, 18.24], [-10.28, 3.56, 20.04], [-8.23, 4.75, 21.89], [-8.23, -4.75, 23.66], [-10.28, 3.56, 26.65], [-8.23, 4.75, 28.16], [-8.18, -4.67, 30.02], [-6.05, 3.51, 31.8], [-8.29, 4.7, 33.29], [-2.05, 5.94, 6.8], [-8.22, -0.0, 8.29], [-8.22, -2.37, 10.12], [-2.06, 5.94, 11.97], [-2.06, 3.56, 13.74], [-8.23, -2.37, 16.73], [-2.06, 5.94, 18.24], [-2.06, 3.56, 20.04], [-8.23, -2.37, 21.89], [-2.06, 5.94, 23.66], [-2.06, 3.56, 26.65], [-8.23, -2.37, 28.16], [-2.07, 5.96, 30.04], [-6.22, -3.55, 31.78], [-8.23, -2.36, 33.66], [-2.05, -1.19, 6.8], [-10.28, 3.56, 8.29], [-2.05, 8.31, 10.12], [-2.06, -1.19, 11.97], [-4.11, 7.12, 13.74], [-2.06, 8.31, 16.73], [-2.06, -1.19, 18.24], [-4.11, 7.12, 20.04], [-2.06, 8.31, 21.89], [-2.06, -1.19, 23.66], [-4.11, 7.12, 26.65], [-2.06, 8.31, 28.16], [-2.09, -1.23, 29.94], [-8.16, -0.07, 31.79], [-2.0, 8.32, 33.44], [-0.15, 0.32, 54.64], [-6.27, -2.4, 54.57], [-2.82, -1.71, 54.5], [-4.44, 6.27, 54.16], [-3.43, 7.86, 53.51], [-6.59, -0.85, 53.44], [-2.8, 9.92, 52.88], [-7.15, -3.88, 52.75], [-1.71, 7.22, 52.73], [-2.62, 4.38, 52.29], [-7.81, -1.79, 52.27], [-0.89, 2.21, 52.28], [-4.61, 5.33, 52.13], [-4.55, 7.89, 51.84], [-0.34, 0.46, 51.17], [-1.41, 5.74, 51.34], [-6.38, -3.46, 50.64], [-6.5, -0.89, 50.36], [-10.03, 2.26, 50.32], [-3.07, 6.17, 50.11], [-8.53, -0.09, 50.04], [-1.01, 4.29, 49.82], [-3.63, 8.28, 49.78], [-8.17, -5.56, 49.51], [-7.57, -3.66, 48.92], [-8.6, 1.68, 48.93], [-6.98, -1.76, 48.33], [-1.21, 5.76, 48.04], [-1.8, -0.95, 48.02], [-4.62, 6.99, 47.79], [-1.78, 7.87, 47.72], [-3.07, 4.68, 47.49], [-4.57, -2.83, 47.47], [-8.74, -3.89, 47.19], [-6.58, -0.65, 46.59], [-3.49, 8.25, 46.59], [-8.54, -0.98, 45.99], [-8.59, 1.52, 45.71], [-5.98, -2.43, 45.69], [-3.15, -2.06, 45.46], [-2.37, 9.52, 45.39], [-3.14, 6.76, 45.16], [-7.84, -3.5, 45.14], [-2.06, 4.02, 44.85], [-1.47, 5.92, 44.25], [-0.44, 0.57, 44.25], [-9.1, 0.69, 43.66], [-3.33, 8.21, 43.37], [-8.03, -2.06, 43.35], [-0.57, 2.32, 43.12], [-5.96, -3.92, 43.05], [-5.19, 7.13, 42.82], [-2.58, 3.18, 42.8], [-2.63, 5.68, 42.52], [-8.7, 1.8, 41.92], [-7.67, -3.54, 41.92], [-2.44, 8.61, 41.34], [-0.44, 0.44, 41.06], [-8.12, 0.03, 41.04], [-1.2, 3.9, 40.82], [-6.55, -2.28, 40.75], [-7.3, -5.03, 40.54], [-1.7, 6.02, 40.48], [-4.23, 6.52, 40.21], [-3.59, 8.37, 39.66], [-6.75, -0.57, 39.5], [-0.97, -0.42, 39.02], [-7.6, -3.68, 38.71], [-1.92, 7.55, 38.62], [-2.77, 4.87, 38.57], [-8.26, -1.58, 38.56], [-1.21, 2.49, 38.14], [-4.73, 5.83, 38.09], [-4.88, 8.16, 37.96], [-0.83, 0.7, 37.33], [-1.66, 5.95, 37.39], [-6.63, -3.64, 36.71], [-2.05, 9.75, 36.4], [-3.18, 6.5, 36.32], [-3.8, 8.61, 36.12], [-4.26, -3.24, 54.64], [-2.15, 1.16, 54.57], [-6.94, -5.28, 54.5], [-8.55, 2.71, 54.16], [-7.54, 4.3, 53.51], [-2.48, 2.72, 53.44], [-6.92, 6.36, 52.88], [-3.03, -0.31, 52.75], [-5.82, 3.66, 52.73], [-6.73, 0.82, 52.29], [-3.69, 1.77, 52.27], [-5.0, -1.35, 52.28], [-8.72, 1.76, 52.13], [-8.67, 4.32, 51.84], [-4.46, -3.11, 51.17], [-5.52, 2.18, 51.34], [-2.27, 0.1, 50.64], [-2.39, 2.67, 50.36], [-5.91, 5.82, 50.32], [-7.18, 2.61, 50.11], [-4.41, 3.47, 50.04], [-5.13, 0.73, 49.82], [-7.74, 4.71, 49.78], [-4.05, -1.99, 49.51], [-3.46, -0.1, 48.92], [-4.49, 5.25, 48.93], [-2.87, 1.8, 48.33], [-5.32, 2.2, 48.04], [-5.91, -4.51, 48.02], [-8.73, 3.43, 47.79], [-5.89, 4.31, 47.72], [-7.18, 1.12, 47.49], [-0.46, 0.73, 47.47], [-4.62, -0.33, 47.19], [-2.47, 2.91, 46.59], [-7.61, 4.69, 46.59], [-4.42, 2.58, 45.99], [-4.47, 5.08, 45.71], [-1.86, 1.13, 45.69], [-7.27, -5.62, 45.46], [-6.48, 5.95, 45.39], [-7.25, 3.2, 45.16], [-3.72, 0.06, 45.14], [-6.18, 0.46, 44.85], [-5.58, 2.35, 44.25], [-4.56, -2.99, 44.25], [-4.99, 4.25, 43.66], [-7.45, 4.65, 43.37], [-3.92, 1.51, 43.35], [-4.68, -1.24, 43.12], [-1.85, -0.36, 43.05], [-9.31, 3.57, 42.82], [-6.69, -0.38, 42.8], [-6.75, 2.12, 42.52], [-4.59, 5.36, 41.92], [-3.56, 0.02, 41.92], [-6.55, 5.04, 41.33], [-4.55, -3.13, 41.05], [-4.01, 3.6, 41.03], [-5.31, 0.34, 40.82], [-2.44, 1.3, 40.76], [-3.19, -1.48, 40.54], [-5.82, 2.46, 40.47], [-8.32, 2.95, 40.22], [-7.71, 4.8, 39.67], [-2.63, 3.0, 39.5], [-5.07, -3.99, 38.99], [-3.51, -0.11, 38.73], [-6.08, 4.02, 38.52], [-6.89, 1.29, 38.59], [-4.17, 2.0, 38.58], [-5.33, -1.08, 38.14], [-8.88, 2.24, 38.1], [-9.02, 4.57, 38.0], [-4.91, -2.85, 37.3], [-5.8, 2.34, 37.37], [-2.58, -0.04, 36.72], [-6.06, 6.21, 36.36], [-7.35, 2.85, 36.32], [-7.78, 5.01, 36.28]], "relaxed_positions_A": [[-6.17, -1.19, 6.8], [-4.11, -0.0, 8.29], [-4.11, -2.37, 10.12], [-6.17, -1.19, 11.97], [-6.17, -3.56, 13.74], [-4.11, -2.37, 16.73], [-6.17, -1.19, 18.24], [-6.17, -3.56, 20.04], [-4.11, -2.37, 21.89], [-6.17, -1.19, 23.66], [-6.17, -3.56, 26.65], [-4.11, -2.37, 28.16], [-6.15, -1.16, 29.98], [-4.08, 7.11, 31.86], [-4.11, -2.37, 33.67], [-8.22, 2.37, 6.8], [-6.17, 3.56, 8.29], [-6.16, 1.19, 10.12], [-8.23, 2.37, 11.97], [-8.23, 0.0, 13.74], [-6.17, 1.19, 16.73], [-8.23, 2.37, 18.24], [-8.23, 0.0, 20.04], [-6.17, 1.19, 21.89], [-8.23, 2.37, 23.66], [-8.23, 0.0, 26.65], [-6.17, 1.19, 28.16], [-8.23, 2.37, 29.97], [-4.13, 0.0, 31.98], [-6.17, 1.2, 33.67], [-4.11, 2.37, 6.8], [-2.05, 3.56, 8.29], [-2.05, 1.19, 10.12], [-4.11, 2.37, 11.97], [-4.11, 0.0, 13.74], [-2.06, 1.19, 16.73], [-4.11, 2.37, 18.24], [-4.11, 0.0, 20.04], [-2.06, 1.19, 21.89], [-4.11, 2.37, 23.66], [-4.11, 0.0, 26.65], [-2.06, 1.19, 28.16], [-4.09, 2.38, 29.98], [-0.09, -0.04, 31.69], [-2.02, 1.17, 33.67], [-6.17, 5.94, 6.8], [-4.11, 7.12, 8.29], [-4.11, 4.75, 10.12], [-6.17, 5.94, 11.97], [-6.17, 3.56, 13.74], [-4.11, 4.75, 16.73], [-6.17, 5.94, 18.24], [-6.17, 3.56, 20.04], [-4.11, 4.75, 21.89], [-6.17, 5.94, 23.66], [-6.17, 3.56, 26.65], [-4.11, 4.75, 28.16], [-6.19, 5.93, 29.99], [-2.09, 3.57, 31.97], [-4.13, 4.79, 33.72], [-8.22, -4.75, 6.8], [-6.17, -3.56, 8.29], [-8.22, 4.75, 10.12], [-8.23, -4.75, 11.97], [-10.28, 3.56, 13.74], [-8.23, 4.75, 16.73], [-8.23, -4.75, 18.24], [-10.28, 3.56, 20.04], [-8.23, 4.75, 21.89], [-8.23, -4.75, 23.66], [-10.28, 3.56, 26.65], [-8.23, 4.75, 28.16], [-8.2, -4.7, 30.02], [-6.06, 3.53, 31.84], [-8.28, 4.71, 33.37], [-2.05, 5.94, 6.8], [-8.22, -0.0, 8.29], [-8.22, -2.37, 10.12], [-2.06, 5.94, 11.97], [-2.06, 3.56, 13.74], [-8.23, -2.37, 16.73], [-2.06, 5.94, 18.24], [-2.06, 3.56, 20.04], [-8.23, -2.37, 21.89], [-2.06, 5.94, 23.66], [-2.06, 3.56, 26.65], [-8.23, -2.37, 28.16], [-2.05, 5.95, 30.03], [-6.21, -3.58, 31.73], [-8.2, -2.38, 33.64], [-2.05, -1.19, 6.8], [-10.28, 3.56, 8.29], [-2.05, 8.31, 10.12], [-2.06, -1.19, 11.97], [-4.11, 7.12, 13.74], [-2.06, 8.31, 16.73], [-2.06, -1.19, 18.24], [-4.11, 7.12, 20.04], [-2.06, 8.31, 21.89], [-2.06, -1.19, 23.66], [-4.11, 7.12, 26.65], [-2.06, 8.31, 28.16], [-2.07, -1.22, 29.97], [-8.18, -0.07, 31.76], [-1.98, 8.33, 33.49], [-0.17, 0.3, 54.66], [-6.28, -2.42, 54.58], [-2.84, -1.73, 54.52], [-4.46, 6.26, 54.17], [-3.44, 7.85, 53.52], [-6.61, -0.87, 53.46], [-2.82, 9.9, 52.9], [-7.16, -3.89, 52.77], [-1.72, 7.2, 52.74], [-2.64, 4.37, 52.3], [-7.82, -1.81, 52.28], [-0.9, 2.19, 52.29], [-4.62, 5.31, 52.14], [-4.57, 7.87, 51.85], [-0.36, 0.44, 51.18], [-1.42, 5.72, 51.35], [-6.4, -3.48, 50.65], [-6.52, -0.91, 50.37], [-10.04, 2.24, 50.33], [-3.09, 6.16, 50.12], [-8.54, -0.11, 50.05], [-1.03, 4.28, 49.84], [-3.64, 8.26, 49.79], [-8.18, -5.58, 49.52], [-7.59, -3.68, 48.94], [-8.62, 1.66, 48.94], [-6.99, -1.78, 48.35], [-1.22, 5.74, 48.06], [-1.81, -0.97, 48.04], [-4.63, 6.97, 47.81], [-1.79, 7.85, 47.73], [-3.08, 4.66, 47.51], [-4.59, -2.85, 47.48], [-8.75, -3.91, 47.2], [-6.59, -0.67, 46.6], [-3.51, 8.23, 46.6], [-8.55, -1.0, 46.01], [-8.6, 1.5, 45.72], [-5.99, -2.45, 45.7], [-3.17, -2.07, 45.48], [-2.38, 9.5, 45.4], [-3.15, 6.74, 45.17], [-7.85, -3.52, 45.15], [-2.08, 4.0, 44.86], [-1.49, 5.9, 44.27], [-0.46, 0.55, 44.27], [-9.12, 0.67, 43.67], [-3.35, 8.19, 43.39], [-8.05, -2.08, 43.37], [-0.58, 2.3, 43.14], [-5.97, -3.94, 43.06], [-5.21, 7.11, 42.84], [-2.6, 3.17, 42.81], [-2.65, 5.67, 42.53], [-8.72, 1.78, 41.93], [-7.69, -3.56, 41.93], [-2.45, 8.59, 41.35], [-0.46, 0.42, 41.09], [-8.13, 0.01, 41.03], [-1.21, 3.89, 40.81], [-6.56, -2.3, 40.74], [-7.32, -5.06, 40.55], [-1.72, 6.02, 40.5], [-4.25, 6.51, 40.23], [-3.61, 8.37, 39.68], [-6.76, -0.59, 39.51], [-0.98, -0.43, 39.03], [-7.63, -3.7, 38.71], [-1.96, 7.54, 38.62], [-2.8, 4.86, 38.6], [-8.27, -1.6, 38.55], [-1.24, 2.47, 38.12], [-4.75, 5.83, 38.12], [-4.89, 8.16, 38.0], [-0.82, 0.68, 37.33], [-1.68, 5.92, 37.42], [-6.62, -3.67, 36.72], [-2.06, 9.71, 36.4], [-3.16, 6.47, 36.28], [-3.82, 8.57, 36.17], [-4.28, -3.26, 54.66], [-2.17, 1.14, 54.58], [-6.95, -5.29, 54.52], [-8.57, 2.69, 54.17], [-7.55, 4.28, 53.52], [-2.49, 2.7, 53.46], [-6.93, 6.34, 52.9], [-3.05, -0.33, 52.77], [-5.83, 3.64, 52.74], [-6.75, 0.8, 52.3], [-3.71, 1.75, 52.28], [-5.02, -1.37, 52.29], [-8.74, 1.74, 52.14], [-8.68, 4.3, 51.85], [-4.47, -3.12, 51.18], [-5.53, 2.16, 51.35], [-2.28, 0.08, 50.65], [-2.4, 2.65, 50.37], [-5.93, 5.8, 50.33], [-7.2, 2.59, 50.12], [-4.43, 3.45, 50.05], [-5.14, 0.71, 49.84], [-7.76, 4.69, 49.79], [-4.07, -2.01, 49.52], [-3.48, -0.12, 48.94], [-4.5, 5.23, 48.94], [-2.88, 1.78, 48.35], [-5.34, 2.18, 48.06], [-5.92, -4.53, 48.04], [-8.74, 3.41, 47.81], [-5.91, 4.29, 47.73], [-7.2, 1.1, 47.51], [-0.47, 0.71, 47.48], [-4.64, -0.35, 47.2], [-2.48, 2.89, 46.6], [-7.62, 4.67, 46.6], [-4.44, 2.56, 46.01], [-4.49, 5.07, 45.72], [-1.88, 1.12, 45.7], [-7.28, -5.64, 45.48], [-6.5, 5.93, 45.4], [-7.26, 3.18, 45.17], [-3.74, 0.04, 45.15], [-6.19, 0.44, 44.86], [-5.6, 2.33, 44.27], [-4.57, -3.01, 44.27], [-5.0, 4.23, 43.67], [-7.46, 4.63, 43.39], [-3.93, 1.49, 43.37], [-4.7, -1.26, 43.14], [-1.86, -0.38, 43.06], [-9.32, 3.55, 42.84], [-6.71, -0.4, 42.81], [-6.76, 2.1, 42.53], [-4.6, 5.34, 41.93], [-3.58, -0.0, 41.93], [-6.56, 5.01, 41.33], [-4.56, -3.15, 41.07], [-4.03, 3.58, 41.02], [-5.32, 0.33, 40.81], [-2.46, 1.28, 40.74], [-3.22, -1.49, 40.55], [-5.84, 2.44, 40.49], [-8.33, 2.93, 40.23], [-7.74, 4.79, 39.69], [-2.65, 2.99, 39.51], [-5.07, -4.02, 38.99], [-3.51, -0.1, 38.75], [-6.16, 4.05, 38.39], [-6.93, 1.3, 38.61], [-4.21, 2.01, 38.59], [-5.34, -1.05, 38.11], [-8.91, 2.22, 38.12], [-9.05, 4.54, 38.01], [-4.93, -2.84, 37.33], [-5.82, 2.28, 37.38], [-2.58, -0.06, 36.72], [-6.01, 6.3, 36.33], [-7.33, 2.79, 36.25], [-7.67, 4.97, 36.4]], "largest_force_eV_per_A": 0.014}, "notes_on_the_results": {"warnings": ["The slab of Sb₂TeSe₂ carries a field, by which its levels are put 0.77 eV lower at the interface than in its middle. The values are less sure for that.", "In the slab of Sb₂TeSe₂, the elements' potentials have shifted from the bulk's by amounts that differ by 0.33 eV, and their mean places its edges.", "Spin–orbit coupling may close or invert Sb₂TeSe₂'s gap, so its edges may be out by a few tenths of an eV.", "YScO₃'s bare levels, and so the dipole, are those of its partly filled plane, and may be far from a real surface's. So may the line-up, where the crystals hardly bond.", "The comparison with measurements had no search of the whole zone, and took every spin–orbit shift from r²SCAN, so it doesn't test how the edges of Sb₂TeSe₂ are found here."], "why_null": "Values of bare_ionisation_energy_eV and bare_electron_affinity_eV that aren't known to be sound are left out."}, "run_times": ["structure search with the learned potential PET-MAD and D3 (265 atoms): 784 s on 16 vCPUs (AMD EPYC).", "r²SCAN+rVV10 potentials and edges of a bulk crystal in our DFT code, 2 runs (5 to 20 atoms): 6 to 13 s each on 16 vCPUs (AMD EPYC).", "HSE06 band edges of a bulk crystal in our DFT code (5 atoms): 21 s on 16 vCPUs (Intel Xeon).", "HSE06 band edges of a bulk crystal in our DFT code (20 atoms): 14 s on 60 vCPUs (AMD EPYC).", "r²SCAN+rVV10 relaxation of a slab in our DFT code, 6 runs (105 to 265 atoms): 177 to 4,130 s each on 16 vCPUs (AMD EPYC, Intel Xeon).", "r²SCAN+rVV10 single point of a slab in our DFT code, 5 runs (105 to 265 atoms): 77 to 1,054 s each on 16 vCPUs (AMD EPYC, Intel Xeon).", "HSE06 band edges of Sb₂TeSe₂, at listed points and over the zone, in our DFT code (5 atoms): 22 s on 16 vCPUs (Intel Xeon).", "HSE06 band edges of Sb₂TeSe₂ over the zone, without and with spin–orbit coupling, each started from r²SCAN, in our DFT code (5 atoms): 251 s on 16 vCPUs (Intel Xeon).", "HSE06 band edges of YScO₃, at listed points and over the zone, in our DFT code (20 atoms): 14 s on 16 vCPUs (AMD EPYC)."]}